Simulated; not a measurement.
{"series": "Adsorption of SiH3(NiPr2) on β-Ga₂O₃(010)", "what_changes": "how the surface is ended", "about": "These values are gathered from the members' own records, and the series may have further members that aren't given here. A pair of members is compared in the methods that have both. The methods disagree on it if two put it in opposite orders, each by more than any stated margin, and it's otherwise too close to tell if one is within that margin. Signs are counted likewise. A percentage is null where the mean size is within the margin. Agreement between methods doesn't show that they're right.", "quantities": [{"quantity": "adsorption energy, in eV", "methods_and_checks": ["Plane-wave PAW DFT, with one adsorbate in a periodic slab's cell. A learned potential proposed the poses, r²SCAN+rVV10 relaxed the best, and the other functionals took its lowest structure, which they relaxed again on metals and left as it was elsewhere, so another form may be lower in them. Each value is for the lowest structure found in which the adsorbate stays whole, counted from the clean slab and the free adsorbate, and is negative for binding. A member that reacted in every start, or in effect in its lowest structure, is missing. Reactions weren't searched for and no barrier was calculated, so a member with no remark on a lower product may be only metastable too. Members can also differ in their cell, as each one's coverage shows, and unlike surfaces in their slab's thickness and in how fully they're ended."], "members": [{"member": "bare β-Ga₂O₃(010)", "note": "0.7 per nm²; Si bonded to the surface's O at 1.68 Å, with 1 Si–N bond much stretched; counted from a metastable form of the clean slab; the search also met a lower product of a reaction, at -3.62 eV in r²SCAN+rVV10; its class is unchecked against measurements; its own record has a doubt", "r²SCAN+rVV10": -1.91, "rev-vdW-DF2": -1.51, "RPBE-D3": -1.33, "HSE06-D3": -1.89, "ωB97M-V": -1.84}, {"member": "fluorinated β-Ga₂O₃(010), with 2.9 terminal F and 8.7 bridging F per nm²", "note": "0.7 per nm²; H bonded to the surface's Ga at 1.70 Å; counted from a metastable form of the clean slab; the search also met a lower product of a reaction, at -2.06 eV in r²SCAN+rVV10; its class is unchecked against measurements", "r²SCAN+rVV10": -1.43, "rev-vdW-DF2": -1.26, "RPBE-D3": -1.16, "HSE06-D3": -1.35, "ωB97M-V": -1.3}, {"member": "hydroxylated β-Ga₂O₃(010), with 5.8 terminal OH and 5.8 bridging OH per nm²", "note": "0.7 per nm²; hydrogen-bonded; counted from a metastable form of the clean slab; its class is unchecked against measurements", "r²SCAN+rVV10": -0.9, "rev-vdW-DF2": -0.76, "RPBE-D3": -0.78, "HSE06-D3": -0.9, "ωB97M-V": -0.91}], "agreement": {"margin": 0.05, "all methods": {"on_each_member's_sign": {"agree": 3, "disagree": 0}, "on_each_pair's_order": {"agree": 3, "disagree": 0}}, "rev-vdW-DF2 against r²SCAN+rVV10": {"on_each_member's_sign": {"agree": 3, "disagree": 0}, "on_each_pair's_order": {"agree": 3, "disagree": 0}, "mean_difference": 0.237, "mean_absolute_difference_as_percent_of_the_mean_size": 16.7, "mean_absolute_difference_in_changes_between_members_as_percent_of_their_mean_size": 25.7}, "RPBE-D3 against r²SCAN+rVV10": {"on_each_member's_sign": {"agree": 3, "disagree": 0}, "on_each_pair's_order": {"agree": 3, "disagree": 0}, "mean_difference": 0.323, "mean_absolute_difference_as_percent_of_the_mean_size": 22.9, "mean_absolute_difference_in_changes_between_members_as_percent_of_their_mean_size": 45.5}, "HSE06-D3 against r²SCAN+rVV10": {"on_each_member's_sign": {"agree": 3, "disagree": 0}, "on_each_pair's_order": {"agree": 3, "disagree": 0}, "mean_difference": 0.0333, "mean_absolute_difference_as_percent_of_the_mean_size": 2.4, "mean_absolute_difference_in_changes_between_members_as_percent_of_their_mean_size": 7.9}, "ωB97M-V against r²SCAN+rVV10": {"on_each_member's_sign": {"agree": 3, "disagree": 0}, "on_each_pair's_order": {"agree": 3, "disagree": 0}, "mean_difference": 0.0633, "mean_absolute_difference_as_percent_of_the_mean_size": 5.0, "mean_absolute_difference_in_changes_between_members_as_percent_of_their_mean_size": 13.9}}}]}